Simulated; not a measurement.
{"formula": "Fr2LiPd3F12", "space_group": "R-3m", "property": "magnetic ground state among collinear orders", "method": {"name": "r²SCAN", "program": "dft", "known_error": "On insulators without a U in our tests, it told rightly whether a magnet has a net moment or is an antiferromagnet in 124 of 135, missed measured ordered moments by 0.4 μB on average, and gave an order to 9 of 22 that really have none."}, "notes": ["The moments are spins alone, and a site's is that within a sphere whose radius is about 0.4 of its atom's shortest bond.", "A label such as F1 counts that element's sites, in the structure's order.", "The values with spin–orbit coupling rest on a further run, with no atom moved and the spins started along c. All the others leave it out.", "Nearly all the compounds of Fr from which the hull is built are copies of like elements' compounds, so a missing competing phase is likelier than usual."], "caution": "Some of these results are doubtful; see the notes after them.", "values": {"magnetic_order": "ferrimagnetic", "kind_of_order_is_decided_in_this_method": false, "net_moment_μB_per_formula_unit": 1.0, "magnetisation_T": 0.039, "site_moments_μB": {"Pd": [0.57, -0.49], "F1": [0.11, 0.01]}, "with_spin_orbit": {"sizes_of_spin_moments_μB": {"Pd": 0.54}, "net_spin_moment_μB_per_formula_unit": 1.0}, "without_it_on_the_same_k_points": {"sizes_of_spin_moments_μB": {"Pd": 0.54}, "net_spin_moment_μB_per_formula_unit": 1.0}, "list_of_orders": [{"order": "spins opposed in 2/3 of the Pd–Pd pairs at 3.81 Å, 1/3 at 6.29 Å and 2/3 at 6.59 Å", "energy_meV_per_magnetic_atom": -58}, {"order": "the ground state's order (spins opposed in 2/3 of the Pd–Pd pairs at 3.81 Å, 2/3 at 6.29 Å and 2/3 at 6.59 Å)", "energy_meV_per_magnetic_atom": -58}, {"order": "spins opposed in 2/3 of the Pd–Pd pairs at 3.81 Å, 2/3 at 6.29 Å and 1/3 at 6.59 Å", "energy_meV_per_magnetic_atom": -57}, {"order": "spins opposed in 2/3 of the Pd–Pd pairs at 3.81 Å, 1/3 at 6.29 Å and 1/3 at 6.59 Å", "energy_meV_per_magnetic_atom": -57}, {"order": "parallel spins", "energy_meV_per_magnetic_atom": 0}]}, "structure": {"cell": {"a": 7.652, "c": 17.572}, "sites": [["Fr", "6c", 0, 0, 0.3687], ["Li", "3a", 0, 0, 0], ["Pd", "9d", 0.5, 0, 0.5], ["F", "18h", 0.131, 0.869, 0.194], ["F", "18h", 0.1291, 0.8709, 0.9388]], "relaxed_in": "r²SCAN", "starting_structure": "a guess, made by putting other elements into another crystal's structure, with its cell estimated from like compounds, by learned potentials and a fit to DFT's volumes"}, "ground_state": {"method": "r²SCAN", "program": "dft", "energy_above_hull_meV_per_atom": 13}, "notes_on_the_results": {"notes": ["By their coarse meshes of k-points, the list's energies can be several meV off.", "The magnetic order is undecided, since the lowest states are too close to rank with confidence. One of them has opposed spins and no net moment, and the values are for another. Spins are opposed in 2/3 of the Pd–Pd pairs at 3.83 Å.", "This is the lowest state found from seven collinear starts. The list's distances and energies, per Pd, are from rougher runs with fewer k-points, on the structure relaxed from parallel spins. With the two compared states relaxed and with the full k-points, this state lies 69 meV per Pd below parallel spins. The gap depends on the order: in r²SCAN and on the same k-points, another state, with opposed spins and no net moment, has a gap that is 0.15 eV wider. The list leaves out further states, from +3.2 up. In the list, the state at 0 is a metal.", "In its magnetic order, a distortion strains the crystal by up to 1.4% and shifts atoms by up to 0.06 Å, which is averaged out in the structure that is given. Before that averaging, 2/3 of Pd has 6 F (2 at 1.92, 2 at 2.06 and 2 at 2.09 Å) and 1/3 has 6 F (2 at 1.92 and 4 at 2.07 Å).", "Without a U, the gap in r²SCAN of a compound with moments on an open d shell can be several times too narrow."]}}